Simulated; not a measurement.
{"series": "Co clusters on bare CoSi₂(111), ending in a Si–Co–Si trilayer", "what_changes": "the number of atoms", "about": "These values are gathered from the members' own records, and the series may have further members that aren't given here. A pair of members is compared in the methods that have both. The methods disagree on it if two put it in opposite orders, each by more than any stated margin, and it's otherwise too close to tell if one is within that margin. Signs are counted likewise. A percentage is null where the mean size is within the margin. Agreement between methods doesn't show that they're right.", "quantities": [{"quantity": "binding of the last atom, against a lone adatom, in eV", "methods_and_checks": ["Slab DFT in our DFT code, on the lowest flat and heaped clusters that a search with learned potentials and DFT found. Each semilocal method relaxed those, and any hybrid's or VASP's values are single points. A positive binding is a gain. One that breaks or much stretches a bond of the slab counts as reacted, and is used only where no other was found, or where most clusters react. A cluster is heaped if an atom sits on top of others, or stands over 1.2 Å above one and clearly further from the slab, so an upright one counts. Any other is called flat, and can be tilted, puckered or even three-dimensional. Either may be a saddle. This method missed our own marks against measurements. In r²SCAN+rVV10, dimers' binding on metals had a median error of 47% (0.09 eV; always guessing the measured median gives 34%), too strong in 6 of 14, with the right sign in 10 of 11 changes over 0.1 eV. Lone atoms' binding, nearly all on metals, had a median error of 26% (0.53 eV; always guessing the measured median gives 15%), too strong in 21 of 26, with the right sign in 48 of 62 changes over 0.1 eV. Whether the flat cluster of six is the lower gave the observed wetting in 50 of 59 pairs, and wrongly said 'wets' in 9 and 'does not wet' in 0, while guessing that metals alone are wetted gets 50. No nitride, silica or passivated face was among these. The search can miss a form's lowest cluster, and the slab, its mesh or a sheet's cell can be too small. A search of twice the effort from another seed, on 25 random pairs whose surface mostly stays intact, ended over 0.1 eV lower for 8 of 129 structures and as much higher for 1 (by at most 1.2 eV, or 11% of that one's binding against free atoms). It found 6 forms that the first hadn't, and missed 3. With a denser mesh (and a metal one layer thicker) or a wider sheet, the binding per atom of 12 clusters of four against free atoms moved by at most 0.09 eV (2%). Heaped less flat moved by at most 0.11 eV (10% of its mean size), but for one case whose new search missed the lowest heap, by 2.0 eV."], "members": [{"member": "2 atoms", "note": "Its flat form's atoms differ in height by 0.9 Å, so that form isn't a level layer.", "r²SCAN+rVV10": -1.64, "RPBE": -1.52}, {"member": "3 atoms", "note": "Its flat form's atoms differ in height by 1.0 Å, so that form isn't a level layer.", "r²SCAN+rVV10": -0.12, "RPBE": 0.06}, {"member": "4 atoms", "note": "Its flat form's atoms differ in height by 1.0 Å, so that form isn't a level layer.", "r²SCAN+rVV10": -0.31, "RPBE": 0.06}, {"member": "5 atoms", "note": "Its flat form's atoms differ in height by 1.0 Å, so that form isn't a level layer.", "r²SCAN+rVV10": -1.73, "RPBE": -1.82}, {"member": "6 atoms", "note": "Its flat form's atoms differ in height by 1.0 Å, so that form isn't a level layer. Its own record lists doubts.", "r²SCAN+rVV10": -0.52}], "agreement": {"margin": 0.05, "RPBE against r²SCAN+rVV10": {"on_each_member's_sign": {"agree": 2, "disagree": 2}, "on_each_pair's_order": {"agree": 5, "disagree": 0, "too_close_to_tell": 1}, "mean_difference": 0.145, "mean_absolute_difference_as_percent_of_the_mean_size": 20.0, "mean_absolute_difference_in_changes_between_members_as_percent_of_their_mean_size": 23.4}}}, {"quantity": "energy per atom over the bulk metal, in eV", "methods_and_checks": ["Slab DFT in our DFT code, on the lowest flat and heaped clusters that a search with learned potentials and DFT found. Each semilocal method relaxed those, and any hybrid's or VASP's values are single points. A positive binding is a gain. One that breaks or much stretches a bond of the slab counts as reacted, and is used only where no other was found, or where most clusters react. A cluster is heaped if an atom sits on top of others, or stands over 1.2 Å above one and clearly further from the slab, so an upright one counts. Any other is called flat, and can be tilted, puckered or even three-dimensional. Either may be a saddle. This method missed our own marks against measurements. In r²SCAN+rVV10, dimers' binding on metals had a median error of 47% (0.09 eV; always guessing the measured median gives 34%), too strong in 6 of 14, with the right sign in 10 of 11 changes over 0.1 eV. Lone atoms' binding, nearly all on metals, had a median error of 26% (0.53 eV; always guessing the measured median gives 15%), too strong in 21 of 26, with the right sign in 48 of 62 changes over 0.1 eV. Whether the flat cluster of six is the lower gave the observed wetting in 50 of 59 pairs, and wrongly said 'wets' in 9 and 'does not wet' in 0, while guessing that metals alone are wetted gets 50. No nitride, silica or passivated face was among these. The search can miss a form's lowest cluster, and the slab, its mesh or a sheet's cell can be too small. A search of twice the effort from another seed, on 25 random pairs whose surface mostly stays intact, ended over 0.1 eV lower for 8 of 129 structures and as much higher for 1 (by at most 1.2 eV, or 11% of that one's binding against free atoms). It found 6 forms that the first hadn't, and missed 3. With a denser mesh (and a metal one layer thicker) or a wider sheet, the binding per atom of 12 clusters of four against free atoms moved by at most 0.09 eV (2%). Heaped less flat moved by at most 0.11 eV (10% of its mean size), but for one case whose new search missed the lowest heap, by 2.0 eV."], "members": [{"member": "2 atoms", "note": "Its flat form's atoms differ in height by 0.9 Å, so that form isn't a level layer.", "r²SCAN+rVV10": 0.19, "RPBE": 0.24}, {"member": "3 atoms", "note": "Its flat form's atoms differ in height by 1.0 Å, so that form isn't a level layer.", "r²SCAN+rVV10": -0.04, "RPBE": -0.03}, {"member": "4 atoms", "note": "Its flat form's atoms differ in height by 1.0 Å, so that form isn't a level layer.", "r²SCAN+rVV10": -0.11, "RPBE": -0.17}, {"member": "5 atoms", "note": "Its flat form's atoms differ in height by 1.0 Å, so that form isn't a level layer.", "r²SCAN+rVV10": 0.13, "RPBE": 0.12}, {"member": "6 atoms", "note": "Its flat form's atoms differ in height by 1.0 Å, so that form isn't a level layer. Its own record lists doubts.", "r²SCAN+rVV10": 0.09}], "agreement": {"margin": 0.04, "RPBE against r²SCAN+rVV10": {"on_each_member's_sign": {"agree": 3, "disagree": 0, "too_close_to_tell": 1}, "on_each_pair's_order": {"agree": 6, "disagree": 0}, "mean_difference": -0.0025, "mean_absolute_difference_as_percent_of_the_mean_size": 27.7, "mean_absolute_difference_in_changes_between_members_as_percent_of_their_mean_size": 32.7}}}, {"quantity": "heaped less flat, for the whole cluster (positive if flat is lower), in eV", "methods_and_checks": ["Slab DFT in our DFT code, on the lowest flat and heaped clusters that a search with learned potentials and DFT found. Each semilocal method relaxed those, and any hybrid's or VASP's values are single points. A positive binding is a gain. One that breaks or much stretches a bond of the slab counts as reacted, and is used only where no other was found, or where most clusters react. A cluster is heaped if an atom sits on top of others, or stands over 1.2 Å above one and clearly further from the slab, so an upright one counts. Any other is called flat, and can be tilted, puckered or even three-dimensional. Either may be a saddle. This method missed our own marks against measurements. In r²SCAN+rVV10, dimers' binding on metals had a median error of 47% (0.09 eV; always guessing the measured median gives 34%), too strong in 6 of 14, with the right sign in 10 of 11 changes over 0.1 eV. Lone atoms' binding, nearly all on metals, had a median error of 26% (0.53 eV; always guessing the measured median gives 15%), too strong in 21 of 26, with the right sign in 48 of 62 changes over 0.1 eV. Whether the flat cluster of six is the lower gave the observed wetting in 50 of 59 pairs, and wrongly said 'wets' in 9 and 'does not wet' in 0, while guessing that metals alone are wetted gets 50. No nitride, silica or passivated face was among these. The search can miss a form's lowest cluster, and the slab, its mesh or a sheet's cell can be too small. A search of twice the effort from another seed, on 25 random pairs whose surface mostly stays intact, ended over 0.1 eV lower for 8 of 129 structures and as much higher for 1 (by at most 1.2 eV, or 11% of that one's binding against free atoms). It found 6 forms that the first hadn't, and missed 3. With a denser mesh (and a metal one layer thicker) or a wider sheet, the binding per atom of 12 clusters of four against free atoms moved by at most 0.09 eV (2%). Heaped less flat moved by at most 0.11 eV (10% of its mean size), but for one case whose new search missed the lowest heap, by 2.0 eV."], "members": [{"member": "4 atoms", "note": "Its flat form's atoms differ in height by 1.0 Å, so that form isn't a level layer.", "r²SCAN+rVV10": 3.91, "RPBE": 3.87}, {"member": "5 atoms", "note": "Its flat form's atoms differ in height by 1.0 Å, so that form isn't a level layer.", "r²SCAN+rVV10": 2.62, "RPBE": 2.21}, {"member": "6 atoms", "note": "Its flat form's atoms differ in height by 1.0 Å, so that form isn't a level layer. Its own record lists doubts.", "r²SCAN+rVV10": 1.88}], "agreement": {"margin": 0.05, "RPBE against r²SCAN+rVV10": {"on_each_member's_sign": {"agree": 2, "disagree": 0}, "on_each_pair's_order": {"agree": 1, "disagree": 0}, "mean_difference": -0.225, "mean_absolute_difference_as_percent_of_the_mean_size": 6.9, "mean_absolute_difference_in_changes_between_members_as_percent_of_their_mean_size": 28.7}}}]}